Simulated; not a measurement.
{"material": "Pm-3m LaMg(100) on C2/m As₂Te₃(100)", "family": "metals on semiconductors and insulators", "design": {"substrate": "As2Te3", "film": "LaMg", "fit": 1}, "method": "One abrupt interface between two stoichiometric slabs in vacuum, at 0 K, with the film strained to the substrate. Indices are on the axes of each space group's standard setting. Each crystal was relaxed beforehand in r²SCAN+rVV10 in VASP. The learned potential PET-MAD ranked its faces and endings, and with D3 chose the arrangement, and but for magnetic metals and some other magnets set the film's thinning and inner displacements and each slab's far face, which DFT holds as they are. r²SCAN+rVV10 in our DFT code (PAW, 480 eV, dipole correction) relaxed up to 6 Å on each side of the interface, and the same atoms of each slab alone, for up to three pairs of endings. The values are those of the pair with the highest work of separation less the cost of its two cuts, which is the potential's less what the bare slabs gain in DFT. Band edges are those of the unstrained bulk crystals in HSE06, plus any spin–orbit shift from r²SCAN in VASP, lined up by the atoms' potentials in each slab's middle, and followed to the interface along any field there.", "check_against_measurements": {"summary": "The barriers were compared with published measurements on 249 pairs, whatever face was measured and with a pair's two barriers related by its measured gap, and were 0.45 eV off for electrons and 0.53 for holes (root mean square), with the largest misses on wide gaps. Their differences between two substrates under one metal beat predicting none, though for electrons only narrowly without the gaps of over 5 eV, but those between two metals on one substrate didn't: they were 0.44 eV off against 0.38, though 70% of those measured at 0.2 eV or more had the right sign. The works were compared with those of 62 pairs, mostly from liquid drops on ceramics or glass and then raised by 28% (the median by which the solid metals' calculated surface energies exceed their liquids' measured surface tensions), and were 0.76 J/m² too high on average, most of all on nitrides, SiC and diamond, and their differences were worse than predicting none (1.04 against 0.54 J/m²). The dipole is unchecked. Where two metals' barriers were calculated to differ by 0.65 eV or more, the measured difference was typically a third of that, so a ranking of metals is the calculation's, and may not hold in real contacts. The 25 electron barriers that were calculated at 0.6 eV or less, with 1.5 eV or more for holes, were 0.5 eV too low on average. About a fifth of the library was added after this comparison: most of its magnets, ordered alloys and semimetals, every crystal of over 24 atoms, and those with Pr, Nd or a noble gas. Eleven electron barriers with those metals, seven of them Cr's, were then 0.77 eV off, or 0.43 without Cr on BN, which was 2.2 eV too low. Three more were stopped unfinished.", "properties": {"electron barrier": {"bar": "missed, with an error in a change of substrate of 0.63 eV, against a bar of 0.40 and 1.31 for predicting no change", "least_change_taken_as_resolved": "0.65 eV"}, "hole barrier": {"bar": "missed, with an error in a change of substrate of 0.80 eV, against a bar of 0.40 and 1.71 for predicting no change", "least_change_taken_as_resolved": "0.8 eV"}}, "failed": {"a barrier's change between two metals on one substrate": "an error of 0.44 eV, against a bar of 0.40 and 0.38 for predicting no change", "work of separation": "an error in a change of 1.04 J/m², against a bar of 0.45 and 0.54 for predicting no change"}}, "known_limit": "Against measurements of liquid metals on crystals with a gap, this method's works of separation did worse than predicting no change. They are those of ideal, clean faces, and can be many times the measured ones, above all on diamond, SiC and nitrides. Our DFT code often warns that a k-mesh, which is shifted off Γ, lacks the crystal's symmetry. For 107 bulk crystals with that warning, the HSE06 gaps were within 0.1 eV of VASP's. Its effect on the slabs is untested.", "warnings": ["Spin–orbit coupling may close or invert As₂Te₃'s gap, which these edges don't allow for, so they may be out by a few tenths of an eV.", "Nothing tests how far the two crystals would react in time, or whether this interface could be grown. Other faces, endings or oxygen contents can give very different values."], "caution": "Some of these results are doubtful; see the notes after them.", "substrate": {"formula": "As2Te3", "space_group": "C2/m", "lattice_lengths_A": [14.653, 4.022, 10.022], "face": "(100)", "cells_in_the_ending": 1, "outer_planes_before_relaxing": "Te, AsTe at 1.3 Å, AsTe at 2.6 Å", "on_the_relaxed_bare_face": "each element's outermost atom lies at a depth of 0.0 Å for Te and 1.2 Å for As", "hse06_gap_eV": 0.67, "r2scan_rvv10_gap_without_spin_orbit_coupling_eV": 0.57, "spin_orbit_coupling_included": true, "bare_ionisation_energy_eV": 4.88, "bare_electron_affinity_eV": 4.22}, "film": {"formula": "LaMg", "space_group": "Pm-3m", "lattice_lengths_A": [3.963, 3.963, 3.963], "face": "(100)", "cells_in_the_ending": 1, "outer_planes_before_relaxing": "La, Mg at 2.0 Å", "on_the_relaxed_bare_face": "each element's outermost atom lies at a depth of 0.0 Å for La and 1.8 Å for Mg", "note": "The lattice lengths are the unstrained crystal's, and the bare levels the strained film's.", "bare_work_function_eV": 2.51}, "fit": "5 cells of LaMg(100) on 2 of As₂Te₃(100), with [010] along [010], in 80.6 Å² and 110 atoms; the film is strained by +1.5% and +1.1% in the plane and −2.1% along its normal", "values": {"electron_barrier_eV": 0.15, "hole_barrier_eV": 0.51, "work_of_separation_J_per_m2": 3.12, "shortest_distance_across_A": 2.65, "interface_dipole_eV": -1.86}, "standard_errors": {}, "definitions": {"electron_barrier_eV": "The substrate's conduction edge less the Fermi level.", "hole_barrier_eV": "The Fermi level less the substrate's valence edge.", "work_of_separation_J_per_m2": "The energy to part the interface into two relaxed slabs, with the film still strained.", "shortest_distance_across_A": "The shortest distance between an atom of the substrate and one of the film.", "interface_dipole_eV": "How far joining raises the film's levels against the substrate's, from where a common vacuum level puts them."}, "search": ["the learned potential PET-MAD, with D3's dispersion, relaxed 32 placings of 2 pairs of endings, and has a work of separation of 2.16 J/m² for this one", "As₂Te₃ ends, before relaxing and in one cell of its face, in Te, AsTe at 1.3 Å, AsTe at 2.6 Å", "LaMg ends, before relaxing and in one cell of its face, in La, Mg at 2.0 Å"], "other_endings": ["in the same DFT with LaMg ending in Mg, La at 2.0 Å, which ranks 1.77 J/m² behind: electron barrier 0.25 eV, hole barrier 0.42 eV, dipole −0.93 eV and work of separation 1.35 J/m², with a bare work function of 3.54 eV for LaMg and Mg–As nearest across (its joined cell's furthest atom, of Te, moved 2.24 Å; less sure, for a rearranged joined cell, the start of a reaction or of mixing and a slab that may have changed form)"], "bonding": "shortest distance across 2.65 Å (Mg–As, the film's atom first); contacts within 1.17 times their covalent radii and 0.7 Å of both atoms' shortest: Mg–As 2.5 per nm² at 2.65–2.79 Å, Mg–Te 3.7 per nm² at 2.82–3.20 Å, La–Te 23.6 per nm² at 3.09–3.70 Å, La–As 8.7 per nm² at 3.09–3.48 Å", "structure": {"cell_A": [[4.022, 0.0, 0.0], [0.0, 20.045, 0.0], [0.0, 0.0, 53.76]], "symbols": "Te As Te As Te Te As Te As Te Te As Te As Te Te As Te As Te Te As Te As Te Te As Te As Te Te As Te As Te Te As Te As Te Te As Te As Te Te As Te As Te Te As Te As Te Te As Te As Te Te As Te As Te Te As Te As Te Te As Te As Te Te As Te As Te Mg La Mg La Mg La Mg La Mg La Mg La Mg La Mg La Mg La Mg La Mg La Mg La Mg La Mg La Mg La", "substrate_atoms": 80, "positions_from_the_learned_potential_A": [[2.01, 5.13, 7.0], [4.02, 6.5, 8.2], [4.01, 1.83, 8.41], [2.0, 3.48, 9.54], [2.0, 8.78, 9.85], [4.02, 5.36, 10.56], [4.01, 0.61, 10.87], [2.0, 2.27, 11.99], [2.01, 7.55, 12.17], [0.0, 8.96, 13.38], [4.02, 4.61, 14.37], [2.01, 6.02, 15.58], [2.01, 1.3, 15.75], [4.02, 2.95, 16.86], [4.02, 8.18, 17.13], [2.01, 4.8, 17.92], [2.01, 0.01, 18.19], [4.02, 1.66, 19.3], [4.02, 6.96, 19.47], [2.01, 8.37, 20.68], [2.01, 4.02, 21.67], [0.0, 5.43, 22.88], [4.02, 0.71, 23.05], [2.01, 2.36, 24.16], [2.01, 7.59, 24.43], [4.02, 4.21, 25.22], [0.0, 9.44, 25.49], [2.01, 1.07, 26.6], [2.01, 6.37, 26.78], [0.0, 7.78, 27.98], [4.02, 3.43, 28.97], [1.99, 4.16, 30.59], [2.45, 0.14, 30.68], [1.15, 2.12, 31.73], [3.94, 7.44, 32.11], [2.33, 2.67, 34.21], [1.94, 8.95, 33.13], [0.1, 19.67, 34.42], [0.36, 4.43, 34.42], [1.89, 7.82, 35.96], [2.01, 15.15, 7.0], [4.02, 16.53, 8.2], [4.01, 11.85, 8.41], [2.0, 13.51, 9.54], [2.0, 18.8, 9.85], [4.02, 15.39, 10.56], [4.01, 10.63, 10.87], [2.0, 12.29, 11.99], [2.01, 17.58, 12.17], [0.0, 18.98, 13.38], [4.02, 14.64, 14.37], [2.01, 16.04, 15.58], [2.01, 11.32, 15.75], [4.02, 12.97, 16.86], [4.02, 18.2, 17.13], [2.01, 14.82, 17.92], [2.01, 10.03, 18.19], [4.02, 11.68, 19.3], [4.02, 16.98, 19.47], [2.01, 18.39, 20.68], [2.01, 14.05, 21.67], [0.0, 15.45, 22.88], [4.02, 10.73, 23.05], [2.01, 12.38, 24.16], [2.01, 17.61, 24.43], [4.02, 14.23, 25.22], [0.0, 19.46, 25.49], [2.01, 11.09, 26.6], [2.01, 16.39, 26.78], [0.0, 17.8, 27.98], [4.02, 13.45, 28.97], [2.01, 15.1, 29.69], [1.97, 10.38, 30.67], [3.99, 12.05, 31.37], [0.05, 16.84, 31.2], [1.98, 13.85, 33.32], [2.06, 18.52, 32.71], [3.96, 11.1, 34.36], [4.0, 15.67, 33.53], [1.98, 16.31, 36.21], [2.01, 20.0, 46.76], [4.01, 1.96, 44.83], [2.01, 20.01, 42.89], [0.0, 2.01, 41.1], [2.04, 0.29, 39.17], [0.31, 2.01, 36.74], [2.01, 15.99, 46.76], [4.01, 18.0, 44.83], [2.01, 16.0, 42.89], [0.01, 18.0, 40.94], [2.0, 15.76, 38.99], [3.98, 18.37, 37.37], [2.01, 11.99, 46.76], [4.01, 13.99, 44.83], [2.01, 11.99, 42.89], [4.0, 13.94, 40.98], [1.98, 12.32, 38.81], [3.99, 13.88, 36.07], [2.01, 7.98, 46.76], [4.01, 9.98, 44.83], [2.01, 7.98, 42.89], [3.99, 10.05, 40.84], [1.96, 7.83, 39.06], [3.94, 9.98, 37.22], [2.01, 3.97, 46.76], [4.01, 5.97, 44.83], [2.01, 3.98, 42.89], [0.01, 5.95, 40.98], [2.01, 3.77, 39.13], [3.86, 5.65, 37.14]], "relaxed_positions_A": [[2.01, 5.13, 7.0], [4.02, 6.5, 8.2], [4.01, 1.83, 8.41], [2.0, 3.48, 9.54], [2.0, 8.78, 9.85], [4.02, 5.36, 10.56], [4.01, 0.61, 10.87], [2.0, 2.27, 11.99], [2.01, 7.55, 12.17], [0.0, 8.96, 13.38], [4.02, 4.61, 14.37], [2.01, 6.02, 15.58], [2.01, 1.3, 15.75], [4.02, 2.95, 16.86], [4.02, 8.18, 17.13], [2.01, 4.8, 17.92], [2.01, 0.01, 18.19], [4.02, 1.66, 19.3], [4.02, 6.96, 19.47], [2.01, 8.37, 20.68], [2.01, 4.02, 21.67], [0.0, 5.43, 22.88], [4.02, 0.71, 23.05], [2.01, 2.36, 24.16], [2.01, 7.59, 24.43], [4.02, 4.21, 25.22], [0.0, 9.44, 25.49], [2.01, 1.07, 26.6], [2.01, 6.37, 26.78], [0.0, 7.78, 27.98], [4.02, 3.43, 28.97], [2.01, 4.05, 30.74], [2.03, 0.29, 30.78], [2.02, 2.26, 32.44], [4.07, 7.49, 32.96], [2.06, 4.67, 35.0], [2.05, 9.31, 33.35], [0.01, 19.43, 34.2], [2.06, 1.43, 37.65], [2.06, 8.81, 36.16], [2.01, 15.15, 7.0], [4.02, 16.53, 8.2], [4.01, 11.85, 8.41], [2.0, 13.51, 9.54], [2.0, 18.8, 9.85], [4.02, 15.39, 10.56], [4.01, 10.63, 10.87], [2.0, 12.29, 11.99], [2.01, 17.58, 12.17], [0.0, 18.98, 13.38], [4.02, 14.64, 14.37], [2.01, 16.04, 15.58], [2.01, 11.32, 15.75], [4.02, 12.97, 16.86], [4.02, 18.2, 17.13], [2.01, 14.82, 17.92], [2.01, 10.03, 18.19], [4.02, 11.68, 19.3], [4.02, 16.98, 19.47], [2.01, 18.39, 20.68], [2.01, 14.05, 21.67], [0.0, 15.45, 22.88], [4.02, 10.73, 23.05], [2.01, 12.38, 24.16], [2.01, 17.61, 24.43], [4.02, 14.23, 25.22], [0.0, 19.46, 25.49], [2.01, 11.09, 26.6], [2.01, 16.39, 26.78], [0.0, 17.8, 27.98], [4.02, 13.45, 28.97], [2.01, 14.99, 29.94], [2.04, 10.23, 30.61], [4.04, 11.99, 31.14], [0.01, 16.73, 31.08], [2.05, 13.88, 33.58], [2.02, 18.44, 32.51], [4.07, 11.52, 34.54], [4.06, 15.73, 33.54], [2.05, 16.75, 36.3], [2.06, 20.14, 46.78], [4.07, 2.1, 44.85], [2.06, 20.14, 42.92], [0.05, 2.29, 40.24], [2.06, -0.19, 39.74], [0.06, 2.31, 35.25], [2.06, 16.13, 46.78], [4.07, 18.13, 44.85], [2.06, 16.14, 42.92], [0.05, 17.99, 41.28], [2.06, 16.3, 39.08], [4.07, 18.93, 37.37], [2.06, 12.12, 46.78], [4.07, 14.12, 44.85], [2.06, 12.13, 42.92], [4.07, 14.25, 41.14], [2.06, 12.82, 39.07], [4.06, 14.33, 36.3], [2.06, 8.11, 46.78], [4.07, 10.11, 44.85], [2.06, 8.12, 42.92], [4.07, 10.25, 40.84], [2.06, 8.13, 39.02], [4.07, 10.71, 37.57], [2.06, 4.1, 46.78], [4.07, 6.11, 44.85], [2.06, 4.11, 42.92], [0.05, 5.94, 40.68], [2.06, 4.18, 38.16], [4.07, 6.5, 36.53]], "largest_force_eV_per_A": 0.039}, "notes_on_the_results": {"warnings": ["The joined cell has rearranged, moving an atom of As in As₂Te₃ by 6.0 Å and an atom of La in LaMg by 1.9 Å, and another search could end elsewhere.", "The crystals have begun to react or mix, and the values include that. These atoms have lost at least half of their shortest bonds to their own crystal, and are bonded to the other: 1 As of As₂Te₃ (from Te to La), 1 Te of As₂Te₃ (from As to La), 1 As of As₂Te₃ (from Te to Mg), 2 Te of As₂Te₃ (from As to Mg) and 1 La of LaMg (from Mg to Te).", "In the joined cell, through much of the slab of LaMg, some distances between neighbours have changed by about 0.4 Å beyond any strain, so it may no longer have the structure that is named."]}, "run_times": ["structure search with the learned potential PET-MAD and D3 (110 atoms): 269 s on 16 vCPUs (AMD EPYC).", "r²SCAN+rVV10 potentials and edges of a bulk crystal in our DFT code (10 atoms): 6 s on 16 vCPUs (AMD EPYC).", "HSE06 band edges of a bulk crystal in our DFT code (10 atoms): 19 s on 16 vCPUs (AMD EPYC).", "r²SCAN+rVV10 relaxation of a slab in our DFT code, 4 runs (80 to 110 atoms): 145 to 1,975 s each on 16 vCPUs (AMD EPYC).", "r²SCAN+rVV10 single point of a slab in our DFT code, 3 runs (80 to 110 atoms): 192 to 381 s each on 16 vCPUs (AMD EPYC, Intel Xeon).", "r²SCAN+rVV10 relaxation of a slab in our DFT code, 2 runs (30 atoms): 70 to 120 s each on 16 vCPUs (AMD EPYC).", "r²SCAN+rVV10 single point of a slab in our DFT code, 2 runs (30 atoms): 62 to 79 s each on 16 vCPUs (AMD EPYC, Intel Xeon)."]}